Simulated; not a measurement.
{"material": "Fm-3m Rb₂S(111) on C2/m ZnV₂O₆(201)", "family": "junctions of semiconductors and insulators", "design": {"substrate": "ZnV2O6", "film": "Rb2S", "fit": 1}, "method": "One abrupt interface between two stoichiometric slabs in vacuum, at 0 K, with the film strained to the substrate. Indices are on the axes of each space group's standard setting. Each crystal was relaxed beforehand in r²SCAN+rVV10 in VASP. The learned potential PET-MAD ranked its faces and endings, and with D3 chose the arrangement, and but for magnetic metals and some other magnets set the film's thinning and inner displacements and each slab's far face, which DFT holds as they are. r²SCAN+rVV10 in our DFT code (PAW, 480 eV, dipole correction) relaxed up to 6 Å on each side of the interface, and the same atoms of each slab alone, for up to three pairs of endings. The values are those of the pair with the highest work of separation less the cost of its two cuts, which is the potential's less what the bare slabs gain in DFT. Band edges are those of the unstrained bulk crystals in HSE06, plus any spin–orbit shift from r²SCAN in VASP, lined up by the atoms' potentials in each slab's middle, and followed to the interface along any field there.", "check_against_measurements": {"summary": "The valence offsets were compared with published measurements on 103 pairs, whatever face was measured, and the conduction offsets on 40, many of them derived from measured gaps. They were 0.91 and 0.93 eV off (root mean square). Half of the valence offsets were within 0.38 eV, but 19 missed by over 1 eV, and the worst by 3.9 eV. Sorted afterwards, those with a face that is said to be made neutral by a partly filled plane, or with a warning of a field, did no better than predicting no change, and those with a gap of over 6 eV were about 1.2 eV off. The work and the dipole are unchecked. About a fifth of the library was added after this comparison: most of its magnets, ordered alloys and semimetals, every crystal of over 24 atoms, and those with Pr, Nd or a noble gas.", "properties": {"valence offset": {"bar": "missed, with a mean error in a change of 0.92 eV, against a bar of 0.35 and 1.76 for predicting no change", "least_change_taken_as_resolved": "0.95 eV"}, "conduction offset": {"bar": "missed, with a mean error in a change of 0.70 eV, against a bar of 0.35 and 1.42 for predicting no change", "least_change_taken_as_resolved": "0.95 eV"}}}, "known_limit": "Our DFT code often warns that a k-mesh, which is shifted off Γ, lacks the crystal's symmetry. For 107 bulk crystals with that warning, the HSE06 gaps were within 0.1 eV of VASP's. Its effect on the slabs is untested.", "warnings": ["Nothing tests how far the two crystals would react in time, or whether this interface could be grown. Other faces, endings or oxygen contents can give very different values."], "caution": "Some of these results are doubtful; see the notes after them.", "substrate": {"formula": "ZnV2O6", "space_group": "C2/m", "lattice_lengths_A": [9.21, 3.495, 6.505], "face": "(201)", "cells_in_the_ending": 1, "outer_planes_before_relaxing": "O, O at 1.0 Å, ZnV₂O at 1.7 Å, O at 1.9 Å", "on_the_relaxed_bare_face": "each element's outermost atom lies at a depth of 0.0 Å for O, 1.5 Å for V and 2.1 Å for Zn", "hse06_gap_eV": 3.58, "r2scan_rvv10_gap_without_spin_orbit_coupling_eV": 2.41, "spin_orbit_coupling_included": true, "bare_ionisation_energy_eV": 9.24, "bare_electron_affinity_eV": 5.65}, "film": {"formula": "Rb2S", "space_group": "Fm-3m", "lattice_lengths_A": [7.717, 7.717, 7.717], "face": "(111)", "cells_in_the_ending": 1, "outer_planes_before_relaxing": "Rb, S at 1.1 Å, Rb at 2.2 Å", "on_the_relaxed_bare_face": "each element's outermost atom lies at a depth of 0.0 Å for Rb and 1.2 Å for S", "note": "The lattice lengths are the unstrained crystal's, and the bare levels the strained film's.", "hse06_gap_eV": 2.96, "r2scan_rvv10_gap_without_spin_orbit_coupling_eV": 2.27, "spin_orbit_coupling_included": true, "bare_ionisation_energy_eV": 3.19, "bare_electron_affinity_eV": 0.23}, "fit": "4 cells of Rb₂S(111) on 3 of ZnV₂O₆(201), with [1-10] along [010], in 97.7 Å² and 249 atoms; the film is strained by −1.4% and −3.9% in the plane and +2.7% along its normal", "values": {"valence_offset_eV": 2.66, "conduction_offset_eV": 2.04, "work_of_separation_J_per_m2": 0.42, "shortest_distance_across_A": 2.77, "interface_dipole_eV": -3.39, "alignment": "staggered (type II), with the lower conduction edge in ZnV₂O₆ and the higher valence edge in Rb₂S"}, "standard_errors": {}, "definitions": {"valence_offset_eV": "The film's valence edge less the substrate's.", "conduction_offset_eV": "The film's conduction edge less the substrate's.", "work_of_separation_J_per_m2": "The energy to part the interface into two relaxed slabs, with the film still strained.", "shortest_distance_across_A": "The shortest distance between an atom of the substrate and one of the film.", "interface_dipole_eV": "How far joining raises the film's levels against the substrate's, from where a common vacuum level puts them."}, "search": ["the learned potential PET-MAD, with D3's dispersion, relaxed 32 placings, and has a work of separation of 0.68 J/m² for this one", "ZnV₂O₆ ends, before relaxing and in one cell of its face, in O, O at 1.0 Å, ZnV₂O at 1.7 Å, O at 1.9 Å", "Rb₂S ends, before relaxing and in one cell of its face, in Rb, S at 1.1 Å, Rb at 2.2 Å"], "other_endings": [], "bonding": "shortest distance across 2.77 Å (Rb–O, the film's atom first); contacts within 1.17 times their covalent radii and 0.7 Å of both atoms' shortest: Rb–O 12.3 per nm² at 2.77–3.28 Å, Rb–Zn 1.0 per nm² at 3.41 Å, Rb–V 2.0 per nm² at 3.47–3.60 Å", "structure": {"cell_A": [[-10.486, 0.0, 0.0], [-5.243, -9.317, 0.0], [0.0, 0.0, 57.6]], "symbols": "O O O V Zn V O O O O O O V Zn V O O O O O O V Zn V O O O O O O V Zn V O O O O O O V Zn V O O O O O O V Zn V O O O O O O V Zn V O O O O O O V Zn V O O O O O O V Zn V O O O O O O V Zn V O O O O O O V Zn V O O O O O O V Zn V O O O O O O V Zn V O O O O O O V Zn V O O O O O O V Zn V O O O O O O V Zn V O O O O O O V Zn V O O O O O O V Zn V O O O O O O V Zn V O O O O O O V Zn V O O O O O O V Zn V O O O Rb S Rb Rb S Rb Rb S Rb Rb S Rb Rb S Rb Rb S Rb Rb S Rb Rb S Rb Rb S Rb Rb S Rb Rb S Rb Rb S Rb Rb S Rb Rb S Rb Rb S Rb Rb S Rb Rb S Rb Rb S Rb Rb S Rb Rb S Rb", "substrate_atoms": 189, "positions_from_the_learned_potential_A": [[-10.49, -3.85, 6.71], [-10.48, -8.57, 7.99], [-10.48, -1.28, 8.26], [-10.49, -3.48, 8.23], [-10.48, -6.87, 8.86], [-1.74, -0.8, 8.66], [-1.75, -2.87, 8.53], [-10.49, -5.0, 9.08], [-12.23, -7.27, 9.88], [-1.74, -0.56, 10.31], [-10.49, -2.84, 10.9], [-12.23, -4.88, 11.36], [-12.23, -6.97, 11.54], [-10.48, -1.01, 11.55], [-10.49, -4.33, 11.61], [-10.49, -6.48, 11.73], [-12.23, -8.49, 12.25], [-1.75, -1.49, 12.8], [-10.49, -4.05, 13.26], [-12.23, -6.37, 13.82], [-10.49, -8.41, 14.35], [-1.75, -1.19, 14.45], [-12.23, -4.53, 14.51], [-12.23, -7.88, 14.58], [-10.49, -0.66, 14.68], [-1.75, -2.7, 15.21], [-10.49, -5.02, 15.77], [-12.23, -7.57, 16.22], [-1.75, -0.57, 16.78], [-10.49, -2.61, 17.31], [-10.49, -4.71, 17.41], [-10.49, -8.06, 17.47], [-1.75, -2.09, 17.54], [-12.23, -4.19, 17.64], [-10.49, -6.22, 18.17], [-12.23, -8.54, 18.73], [-1.75, -1.78, 19.18], [-10.49, -4.1, 19.74], [-12.23, -6.14, 20.27], [-12.23, -8.24, 20.37], [-10.49, -2.27, 20.44], [-10.49, -5.61, 20.5], [-10.49, -7.71, 20.6], [-10.49, -0.43, 21.13], [-1.75, -2.75, 21.69], [-10.48, -5.32, 22.16], [-12.22, -7.61, 22.76], [-1.75, -0.33, 23.26], [-1.75, -2.46, 23.31], [-12.22, -5.72, 23.33], [-12.24, -9.14, 23.42], [-10.49, -1.92, 23.66], [-12.2, -3.92, 24.1], [-10.48, -6.18, 24.78], [-12.24, -8.83, 25.13], [-1.68, -1.62, 26.61], [-10.51, -3.84, 26.69], [-10.5, -5.89, 26.4], [-10.47, -9.04, 26.02], [-12.29, -3.28, 27.02], [-12.28, -5.44, 26.77], [-10.49, -7.42, 27.16], [-1.95, -3.31, 28.62], [-6.99, -3.85, 6.71], [-6.99, -8.57, 7.99], [-6.99, -1.28, 8.26], [-6.99, -3.48, 8.23], [-6.99, -6.87, 8.86], [-8.74, -0.8, 8.66], [-8.74, -2.87, 8.53], [-6.99, -5.0, 9.08], [-8.74, -7.27, 9.88], [-8.73, -0.56, 10.31], [-6.99, -2.84, 10.9], [-8.74, -4.88, 11.36], [-8.74, -6.97, 11.54], [-6.98, -1.01, 11.55], [-6.99, -4.33, 11.61], [-6.99, -6.48, 11.73], [-8.74, -8.49, 12.25], [-8.74, -1.49, 12.8], [-6.99, -4.05, 13.26], [-8.74, -6.37, 13.82], [-6.99, -8.41, 14.35], [-8.74, -1.19, 14.45], [-8.74, -4.53, 14.51], [-8.74, -7.88, 14.58], [-6.99, -0.66, 14.68], [-8.74, -2.7, 15.21], [-6.99, -5.02, 15.77], [-8.74, -7.57, 16.22], [-8.74, -0.57, 16.78], [-6.99, -2.61, 17.31], [-6.99, -4.71, 17.41], [-6.99, -8.06, 17.47], [-8.74, -2.09, 17.54], [-8.74, -4.19, 17.64], [-6.99, -6.22, 18.17], [-8.74, -8.54, 18.73], [-8.74, -1.78, 19.18], [-6.99, -4.1, 19.74], [-8.74, -6.14, 20.27], [-8.74, -8.24, 20.37], [-6.99, -2.27, 20.44], [-6.99, -5.61, 20.5], [-6.99, -7.71, 20.6], [-6.99, -0.43, 21.13], [-8.74, -2.75, 21.69], [-6.99, -5.32, 22.16], [-8.75, -7.61, 22.77], [-8.74, -0.32, 23.28], [-8.75, -2.45, 23.32], [-8.73, -5.72, 23.35], [-8.73, -9.14, 23.43], [-7.0, -1.92, 23.64], [-8.75, -3.91, 24.1], [-7.05, -6.16, 24.72], [-8.7, -8.85, 25.14], [-8.77, -1.67, 26.47], [-7.0, -3.81, 26.62], [-6.99, -5.86, 26.33], [-6.99, -9.08, 26.12], [-8.74, -3.28, 27.06], [-8.74, -5.41, 26.83], [-6.97, -7.38, 27.1], [-8.71, -3.14, 28.66], [-3.5, -3.85, 6.71], [-13.98, -8.57, 7.99], [-3.49, -1.28, 8.26], [-3.5, -3.48, 8.23], [-13.98, -6.87, 8.86], [-5.24, -0.8, 8.66], [-5.24, -2.87, 8.53], [-3.5, -5.0, 9.08], [-5.24, -7.27, 9.88], [-5.24, -0.56, 10.31], [-3.5, -2.84, 10.9], [-5.24, -4.88, 11.36], [-5.24, -6.97, 11.54], [-3.49, -1.01, 11.55], [-3.5, -4.33, 11.61], [-13.98, -6.48, 11.73], [-5.24, -8.49, 12.25], [-5.24, -1.49, 12.8], [-3.5, -4.05, 13.26], [-5.24, -6.37, 13.82], [-13.98, -8.41, 14.35], [-5.24, -1.19, 14.45], [-5.24, -4.53, 14.51], [-5.24, -7.88, 14.58], [-3.5, -0.66, 14.68], [-5.24, -2.7, 15.21], [-3.5, -5.02, 15.77], [-5.24, -7.57, 16.22], [-5.24, -0.57, 16.78], [-3.5, -2.61, 17.31], [-3.5, -4.71, 17.41], [-13.98, -8.06, 17.47], [-5.24, -2.09, 17.54], [-5.24, -4.19, 17.64], [-13.98, -6.22, 18.17], [-5.24, -8.54, 18.73], [-5.24, -1.78, 19.18], [-3.5, -4.1, 19.74], [-5.24, -6.14, 20.27], [-5.24, -8.24, 20.37], [-3.5, -2.27, 20.44], [-3.5, -5.61, 20.5], [-13.98, -7.71, 20.6], [-3.5, -0.43, 21.13], [-5.24, -2.75, 21.69], [-3.49, -5.3, 22.15], [-5.26, -7.6, 22.77], [-5.24, -0.34, 23.3], [-5.25, -2.45, 23.32], [-5.23, -5.7, 23.3], [-5.25, -9.13, 23.43], [-3.5, -1.94, 23.66], [-5.27, -3.91, 24.1], [-13.97, -6.19, 24.64], [-5.27, -8.85, 25.14], [-5.3, -1.62, 26.41], [-3.48, -3.77, 26.42], [-3.51, -5.89, 26.26], [-13.99, -9.12, 26.07], [-5.21, -3.25, 26.93], [-5.22, -5.39, 26.69], [-14.02, -7.42, 27.01], [-5.11, -3.17, 28.53], [-8.29, -6.32, 50.89], [-10.91, -7.88, 49.62], [-3.04, -0.14, 48.4], [-10.91, -7.86, 46.2], [-3.05, -0.12, 45.02], [-8.29, -6.34, 43.84], [-3.05, -0.1, 41.63], [-8.29, -6.33, 40.45], [-10.91, -7.9, 39.27], [-8.29, -6.31, 37.05], [-10.91, -7.88, 35.87], [-3.06, -0.23, 34.53], [-10.92, -7.83, 32.5], [-8.35, -9.29, 31.14], [-8.37, -6.35, 29.64], [-13.53, -6.32, 50.89], [-5.67, -7.88, 49.62], [-8.29, -0.14, 48.4], [-5.67, -7.86, 46.2], [-8.29, -0.12, 45.02], [-13.53, -6.34, 43.84], [-8.29, -0.1, 41.63], [-13.54, -6.33, 40.45], [-5.67, -7.9, 39.27], [-13.54, -6.31, 37.05], [-5.67, -7.88, 35.87], [-8.29, -0.2, 34.55], [-5.72, -7.96, 32.48], [-13.55, -9.24, 31.2], [-13.51, -6.23, 29.68], [-5.67, -1.67, 50.89], [-8.29, -3.22, 49.62], [-5.67, -4.8, 48.4], [-8.29, -3.21, 46.2], [-5.67, -4.78, 45.02], [-5.67, -1.68, 43.84], [-5.67, -4.76, 41.63], [-5.67, -1.67, 40.45], [-8.29, -3.24, 39.27], [-5.67, -1.65, 37.05], [-8.29, -3.22, 35.87], [-5.65, -4.72, 34.53], [-8.23, -3.12, 31.59], [-5.71, -5.07, 31.3], [-5.8, -0.57, 29.26], [-10.91, -1.67, 50.89], [-3.04, -3.22, 49.62], [-10.91, -4.8, 48.4], [-3.05, -3.21, 46.2], [-10.91, -4.78, 45.02], [-10.91, -1.68, 43.84], [-10.91, -4.76, 41.63], [-10.91, -1.67, 40.45], [-3.05, -3.24, 39.27], [-10.91, -1.65, 37.05], [-3.05, -3.22, 35.87], [-10.92, -4.68, 34.53], [-3.15, -3.13, 31.41], [-10.9, -4.9, 31.3], [-10.81, -1.08, 29.38]], "relaxed_positions_A": [[-10.49, -3.85, 6.71], [-10.48, -8.57, 7.99], [-10.48, -1.28, 8.26], [-10.49, -3.48, 8.23], [-10.48, -6.87, 8.86], [-1.74, -0.8, 8.66], [-1.75, -2.87, 8.53], [-10.49, -5.0, 9.08], [-12.23, -7.27, 9.88], [-1.74, -0.56, 10.31], [-10.49, -2.84, 10.9], [-12.23, -4.88, 11.36], [-12.23, -6.97, 11.54], [-10.48, -1.01, 11.55], [-10.49, -4.33, 11.61], [-10.49, -6.48, 11.73], [-12.23, -8.49, 12.25], [-1.75, -1.49, 12.8], [-10.49, -4.05, 13.26], [-12.23, -6.37, 13.82], [-10.49, -8.41, 14.35], [-1.75, -1.19, 14.45], [-12.23, -4.53, 14.51], [-12.23, -7.88, 14.58], [-10.49, -0.66, 14.68], [-1.75, -2.7, 15.21], [-10.49, -5.02, 15.77], [-12.23, -7.57, 16.22], [-1.75, -0.57, 16.78], [-10.49, -2.61, 17.31], [-10.49, -4.71, 17.41], [-10.49, -8.06, 17.47], [-1.75, -2.09, 17.54], [-12.23, -4.19, 17.64], [-10.49, -6.22, 18.17], [-12.23, -8.54, 18.73], [-1.75, -1.78, 19.18], [-10.49, -4.1, 19.74], [-12.23, -6.14, 20.27], [-12.23, -8.24, 20.37], [-10.49, -2.27, 20.44], [-10.49, -5.61, 20.5], [-10.49, -7.71, 20.6], [-10.49, -0.43, 21.13], [-1.75, -2.75, 21.69], [-10.49, -5.32, 22.15], [-12.22, -7.62, 22.69], [-1.74, -0.38, 23.3], [-1.74, -2.49, 23.32], [-12.22, -5.78, 23.38], [-12.24, -9.17, 23.36], [-10.49, -1.96, 23.64], [-12.21, -3.96, 24.09], [-10.48, -6.2, 24.71], [-12.25, -8.85, 25.1], [-1.68, -1.68, 26.43], [-10.5, -3.88, 26.63], [-10.49, -5.92, 26.35], [-10.48, -9.08, 25.92], [-12.28, -3.31, 26.93], [-12.26, -5.46, 26.72], [-10.48, -7.45, 27.09], [-1.94, -3.26, 28.53], [-6.99, -3.85, 6.71], [-6.99, -8.57, 7.99], [-6.99, -1.28, 8.26], [-6.99, -3.48, 8.23], [-6.99, -6.87, 8.86], [-8.74, -0.8, 8.66], [-8.74, -2.87, 8.53], [-6.99, -5.0, 9.08], [-8.74, -7.27, 9.88], [-8.73, -0.56, 10.31], [-6.99, -2.84, 10.9], [-8.74, -4.88, 11.36], [-8.74, -6.97, 11.54], [-6.98, -1.01, 11.55], [-6.99, -4.33, 11.61], [-6.99, -6.48, 11.73], [-8.74, -8.49, 12.25], [-8.74, -1.49, 12.8], [-6.99, -4.05, 13.26], [-8.74, -6.37, 13.82], [-6.99, -8.41, 14.35], [-8.74, -1.19, 14.45], [-8.74, -4.53, 14.51], [-8.74, -7.88, 14.58], [-6.99, -0.66, 14.68], [-8.74, -2.7, 15.21], [-6.99, -5.02, 15.77], [-8.74, -7.57, 16.22], [-8.74, -0.57, 16.78], [-6.99, -2.61, 17.31], [-6.99, -4.71, 17.41], [-6.99, -8.06, 17.47], [-8.74, -2.09, 17.54], [-8.74, -4.19, 17.64], [-6.99, -6.22, 18.17], [-8.74, -8.54, 18.73], [-8.74, -1.78, 19.18], [-6.99, -4.1, 19.74], [-8.74, -6.14, 20.27], [-8.74, -8.24, 20.37], [-6.99, -2.27, 20.44], [-6.99, -5.61, 20.5], [-6.99, -7.71, 20.6], [-6.99, -0.43, 21.13], [-8.74, -2.75, 21.69], [-6.99, -5.31, 22.14], [-8.74, -7.62, 22.7], [-8.75, -0.37, 23.32], [-8.74, -2.48, 23.33], [-8.74, -5.78, 23.4], [-8.73, -9.17, 23.36], [-6.99, -1.95, 23.62], [-8.74, -3.95, 24.1], [-7.01, -6.2, 24.67], [-8.71, -8.85, 25.1], [-8.77, -1.73, 26.34], [-6.98, -3.86, 26.55], [-6.97, -5.9, 26.3], [-7.01, -9.1, 26.04], [-8.73, -3.31, 26.97], [-8.73, -5.43, 26.75], [-6.97, -7.41, 27.06], [-8.69, -3.14, 28.57], [-3.5, -3.85, 6.71], [-13.98, -8.57, 7.99], [-3.49, -1.28, 8.26], [-3.5, -3.48, 8.23], [-13.98, -6.87, 8.86], [-5.24, -0.8, 8.66], [-5.24, -2.87, 8.53], [-3.5, -5.0, 9.08], [-5.24, -7.27, 9.88], [-5.24, -0.56, 10.31], [-3.5, -2.84, 10.9], [-5.24, -4.88, 11.36], [-5.24, -6.97, 11.54], [-3.49, -1.01, 11.55], [-3.5, -4.33, 11.61], [-13.98, -6.48, 11.73], [-5.24, -8.49, 12.25], [-5.24, -1.49, 12.8], [-3.5, -4.05, 13.26], [-5.24, -6.37, 13.82], [-13.98, -8.41, 14.35], [-5.24, -1.19, 14.45], [-5.24, -4.53, 14.51], [-5.24, -7.88, 14.58], [-3.5, -0.66, 14.68], [-5.24, -2.7, 15.21], [-3.5, -5.02, 15.77], [-5.24, -7.57, 16.22], [-5.24, -0.57, 16.78], [-3.5, -2.61, 17.31], [-3.5, -4.71, 17.41], [-13.98, -8.06, 17.47], [-5.24, -2.09, 17.54], [-5.24, -4.19, 17.64], [-13.98, -6.22, 18.17], [-5.24, -8.54, 18.73], [-5.24, -1.78, 19.18], [-3.5, -4.1, 19.74], [-5.24, -6.14, 20.27], [-5.24, -8.24, 20.37], [-3.5, -2.27, 20.44], [-3.5, -5.61, 20.5], [-13.98, -7.71, 20.6], [-3.5, -0.43, 21.13], [-5.24, -2.75, 21.69], [-3.5, -5.3, 22.14], [-5.25, -7.63, 22.71], [-5.24, -0.37, 23.33], [-5.24, -2.48, 23.33], [-5.25, -5.77, 23.37], [-5.25, -9.16, 23.41], [-3.49, -1.97, 23.63], [-5.26, -3.95, 24.09], [-13.97, -6.23, 24.61], [-5.26, -8.85, 25.13], [-5.27, -1.68, 26.29], [-3.48, -3.83, 26.37], [-3.5, -5.94, 26.24], [-13.97, -9.15, 25.99], [-5.21, -3.29, 26.86], [-5.22, -5.42, 26.66], [-14.0, -7.45, 26.99], [-5.1, -3.15, 28.44], [-8.29, -6.32, 50.76], [-10.9, -7.88, 49.49], [-3.04, -0.14, 48.27], [-10.91, -7.86, 46.07], [-3.05, -0.11, 44.89], [-8.29, -6.34, 43.71], [-3.05, -0.1, 41.5], [-8.29, -6.32, 40.31], [-10.91, -7.89, 39.13], [-8.29, -6.31, 36.92], [-10.91, -7.88, 35.74], [-3.05, -0.22, 34.43], [-10.9, -7.82, 32.43], [-8.32, -9.27, 31.05], [-8.34, -6.33, 29.6], [-13.53, -6.32, 50.76], [-5.66, -7.88, 49.49], [-8.28, -0.14, 48.27], [-5.67, -7.86, 46.07], [-8.29, -0.11, 44.89], [-13.53, -6.34, 43.71], [-8.29, -0.1, 41.5], [-13.53, -6.32, 40.31], [-5.67, -7.89, 39.13], [-13.53, -6.31, 36.92], [-5.67, -7.88, 35.74], [-8.28, -0.18, 34.46], [-5.7, -7.95, 32.4], [-13.51, -9.22, 31.12], [-13.5, -6.25, 29.65], [-5.67, -1.66, 50.76], [-8.28, -3.22, 49.49], [-5.66, -4.8, 48.27], [-8.29, -3.2, 46.07], [-5.67, -4.77, 44.89], [-5.67, -1.68, 43.71], [-5.67, -4.76, 41.5], [-5.67, -1.67, 40.31], [-8.29, -3.23, 39.13], [-5.67, -1.65, 36.92], [-8.29, -3.22, 35.74], [-5.65, -4.73, 34.44], [-8.22, -3.11, 31.54], [-5.71, -5.06, 31.22], [-5.75, -0.56, 29.19], [-10.91, -1.66, 50.76], [-3.04, -3.22, 49.49], [-10.91, -4.8, 48.27], [-3.05, -3.2, 46.07], [-10.91, -4.77, 44.89], [-10.91, -1.68, 43.71], [-10.91, -4.76, 41.5], [-10.91, -1.67, 40.31], [-3.04, -3.23, 39.13], [-10.91, -1.65, 36.92], [-3.05, -3.22, 35.74], [-10.92, -4.67, 34.42], [-3.15, -3.11, 31.29], [-10.9, -4.87, 31.19], [-10.8, -1.07, 29.33]], "largest_force_eV_per_A": 0.072}, "notes_on_the_results": {"warnings": ["The joined cell has rearranged, moving an atom of Rb in Rb₂S by 1.4 Å, and another search could end elsewhere."]}, "run_times": ["structure search with the learned potential PET-MAD and D3 (249 atoms): 1,028 s on 16 vCPUs (AMD EPYC).", "r²SCAN+rVV10 potentials and edges of a bulk crystal in our DFT code, 2 runs (3 to 9 atoms): 4 to 8 s each on 16 vCPUs (AMD EPYC).", "HSE06 band edges of a bulk crystal in our DFT code, 2 runs (3 to 9 atoms): 5 to 9 s each on 16 vCPUs (AMD EPYC).", "r²SCAN+rVV10 relaxation of a slab in our DFT code, 3 runs (60 to 249 atoms): 43 to 2,360 s each on 16 vCPUs (AMD EPYC).", "r²SCAN+rVV10 single point of a slab in our DFT code, 3 runs (60 to 249 atoms): 28 to 343 s each on 16 vCPUs (AMD EPYC)."]}